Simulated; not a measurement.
{"formula": "CuTa2(P2O7)3", "space_group": "P2_1/c", "property": "effective masses", "method": {"name": "r²SCAN without spin–orbit coupling or phonons, as the bare bands' conductivity masses, averaged over each edge's carriers at 300 K", "program": "The DFT code and BoltzTraP2 26.3.1"}, "notes": ["A carrier's mass is the harmonic mean over directions.", "The distance to the next band is the least at one k-point, among the states within 0.1 eV of the edge.", "A density-of-states mass is that of one band with both spins which would hold as many carriers.", "The moments are held in their order, which a real crystal may have lost at 300 K. Another order, even of nearly the same energy, can halve or double a heavy mass.", "Values are capped at 50 mₑ. A heavier mass is only rough, and the interpolation's noise can make it far too light.", "Coordinates of k are in the reciprocal axes of the conventional cell.", "The remaining notes are on the crystal's structure and ground state.", "r²SCAN can choose the wrong magnetic order, or give one to a crystal that really has none."], "caution": "Some of these results are doubtful; see the notes after them.", "values": {"electron_mass_mₑ": 16, "electron_masses_by_direction_mₑ": {"along b": 7.1, "at 9° from the normal to the bc plane": 27, "at 9° from c": "over 50"}, "electron_density_of_states_mass_mₑ": 5.7, "effective_density_of_conduction_states_at_300_K_per_cm3": 3.5e+20, "conduction_bottom_at": "zone-boundary point k = (0.5, 0, 0)", "distance_to_the_next_conduction_band_of_its_spin_eV": 0.0, "distance_to_the_conduction_bottom_of_the_other_spin_eV": 1.05, "hole_mass_mₑ": "over 50", "hole_masses_by_direction_mₑ": {"along b": "over 50", "at 5° from a": "over 50", "at 5° from the normal to the ab plane": "over 50"}, "hole_density_of_states_mass_mₑ": 18, "effective_density_of_valence_states_at_300_K_per_cm3": 2e+21, "valence_top_at": "zone-boundary point k = (0.5, 0.5, 0)", "distance_to_the_next_valence_band_of_its_spin_eV": 0.0, "distance_to_the_valence_top_of_the_other_spin_eV": 0.76}, "structure": {"cell": {"a": 6.536, "b": 7.824, "c": 16.72, "beta": 112.89}, "sites": [["Cu", "2a", 0, 0, 0], ["Ta", "4e", 0.2932, 0.0259, 0.3336], ["P", "4e", 0.1881, 0.6026, 0.3359], ["P", "4e", 0.205, 0.1195, 0.5188], ["P", "4e", 0.4362, 0.6032, 0.6648], ["O", "2c", 0, 0, 0.5], ["O", "4e", -0.0106, 0.0835, 0.2582], ["O", "4e", 0.153, 0.4906, 0.3995], ["O", "4e", 0.1637, 0.2102, 0.0475], ["O", "4e", 0.2056, 0.7042, 0.8562], ["O", "4e", 0.2464, 0.1149, 0.4343], ["O", "4e", 0.2641, 0.6298, 0.5767], ["O", "4e", 0.3442, 0.5756, 0.7355], ["O", "4e", 0.3974, 0.0271, 0.5896], ["O", "4e", 0.4171, 0.564, 0.3254], ["O", "4e", 0.397, 0.247, 0.3076]], "relaxed_in": "r²SCAN", "starting_structure": "a guess, made by putting other elements into another crystal's structure, and relaxing or resizing it with learned potentials"}, "ground_state": {"method": "r²SCAN", "program": "dft", "energy_above_hull_meV_per_atom": 0, "magnetic_order": "ferromagnetic", "kind_of_order_is_decided_in_this_method": false}, "notes_on_the_results": {"notes": ["Electrons, whose edge lies at the zone-boundary point k = (0.5, 0, 0): 7.12 mₑ along b, 27.3 at 9° from the normal to the bc plane and 150 at 9° from c, with a harmonic mean of 16.3. Their density-of-states mass, that of one band with both spins which would hold as many carriers as all their valleys do, is 5.74 mₑ. At the edge's own wavevector, the next band of its spin lies 0.04 eV higher. Among the states within 0.1 eV of the edge, that vertical distance falls to zero. The other spin's edge lies about 1.05 eV higher.", "The valence band comes within 0.02 eV of its top at the zone-boundary point k = (0.5, 0, 0) too.", "Holes, whose edge lies at the zone-boundary point k = (0.5, 0.5, 0): 950 mₑ along b, 1200 at 5° from a and 2700 at 5° from the normal to the ab plane, with a harmonic mean of 1300. Their band comes within 0.02 eV of that edge at the zone-boundary point k = (0.5, 0, 0), where the gap counts as direct. Their density-of-states mass, that of one band with both spins which would hold as many carriers as all their valleys do, is 18.5 mₑ. Two bands of one spin meet at the edge, to within 5 meV. The other spin's edge lies about 0.76 eV lower.", "The gap of these bands, 1.26 eV, is well under HSE06's, 4.24, but HSE06 can overstate the gaps of such compounds, so either may be the nearer.", "The remaining notes are on the crystal's structure and ground state.", "The magnetic order is undecided, since the lowest states are too close to rank with confidence.", "Without a U, the gap in r²SCAN of a compound with moments on an open d shell can be several times too narrow."], "on_the_method": {"known_error": "We have no test on magnets or on bands as narrow as its electrons' and holes', whose masses depend strongly on the functional, and whose real carriers often hop as small polarons."}}, "run_times": {"this_property": ["r²SCAN single point with band energies, 7 runs (60 atoms, 48 k-points, spin-polarised): from 49 s (bands at 1 k-point) to 12 min (bands at 160 k-points) on 16 vCPUs, summing to 27 min.", "BoltzTraP2, band interpolation and Boltzmann transport (60 atoms, 4 bands, 102 irreducible k-points): 2 s on 4 vCPUs (Intel Xeon).", "Together these used 7.1 vCPU-hours."]}}